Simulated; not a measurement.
{"formula": "MgTaNbO6", "space_group": "P2_12_12", "property": "orbital make-up of the electronic states", "method": {"name": "r²SCAN, with Löwdin's projections of the states", "program": "our DFT code", "known_error": "In our tests on 61 crystals, our DFT code and VASP agreed within 0.05 eV on a centre and 1 point on a share nine times in ten, but another choice of orbitals often changes a share by 10 to 60% of itself, and typically moves a centre by 0.1 eV, or by 0.3 for an early metal's d and 0.7 for a metal's p."}, "notes": ["Our DFT code projects the states on free atoms' orbitals, made orthogonal by Löwdin's method, and our own script averages over energy, so counts and shares are approximate.", "A shell's centre is the mean energy of the middle 80% of its filled states, over all its element's atoms, and its marks are the means around their 10% and 90% points. Its count includes its share of the bonds, so a formally empty shell has one too.", "What a shell has below the lowest energy that is counted, as in the 2s bands of N, O and F, is left out, so its count can be short.", "Energies are from the valence-band top, and states are counted down to −12 eV. A shell may have gaps between its marks, so its centre is a mean and needn't be a level. Weight in a distant band can pull a mark far out, and the centre too.", "The shares of the highest filled and the lowest empty state are means over any states that are degenerate with them. Those within 0.3 eV can differ, since a flatter band nearby can outweigh that state.", "The rest of the states lies in shells that aren't named, such as most elements' outer s, or in no orbital, as between the atoms. Most metals' empty p shells aren't projected on, so their neighbours' counts and shares take in part of that weight.", "These states are calculated without spin–orbit coupling, which would split Ta 5d.", "The remaining notes are on the crystal's structure and ground state.", "In a wide-gap oxide of Ti, V, Nb, Ta, Mo or W, the gap in r²SCAN is typically 0 to 15% below the measured edge of absorption, by our tests."], "structure": {"cell": {"a": 5.034, "b": 14.202, "c": 5.715}, "sites": [["Mg", "2a", 0, 0, 0.0812], ["Mg", "2b", 0, 0.5, 0.5927], ["Ta", "4c", 0.0051, 0.3394, 0.0721], ["Nb", "4c", 0.005, 0.1588, 0.5659], ["O", "4c", 0.1593, 0.079, 0.3634], ["O", "4c", 0.1599, 0.4204, 0.8675], ["O", "4c", 0.1664, 0.7436, 0.375], ["O", "4c", 0.1712, 0.755, 0.8758], ["O", "4c", 0.1785, 0.0959, 0.8529], ["O", "4c", 0.1787, 0.4039, 0.3568]], "relaxed_in": "r²SCAN", "starting_structure": "a guess, made by putting other elements into another crystal's structure, and relaxing or resizing it with learned potentials"}, "values": {"filled_shells": {"Ta 5d": {"electrons_per_atom": 2.3, "centre_eV": -3.37, "lower_mark_eV": -4.8, "upper_mark_eV": -1.3}, "Nb 4d": {"electrons_per_atom": 2.5, "centre_eV": -3.42, "lower_mark_eV": -4.8, "upper_mark_eV": -1.4}, "O 2p": {"electrons_per_atom": 4.9, "centre_eV": -2.11, "lower_mark_eV": -4.4, "upper_mark_eV": -0.4}}, "shares_within_0.3_eV_of_the_valence_band_top_percent": {"O 2p": 96, "Ta 5d": 1, "Nb 4d": 1, "the rest": 1}, "shares_within_0.3_eV_of_the_conduction_band_bottom_percent": {"Nb 4d": 71, "O 2p": 19, "Ta 5d": 5, "the rest": 5}, "shares_of_the_highest_filled_state_percent": {"O 2p": 98, "the rest": 1}, "shares_of_the_lowest_empty_state_percent": {"Nb 4d": 69, "O 2p": 17, "Ta 5d": 9, "the rest": 5}}, "ground_state": {"method": "r²SCAN", "program": "our DFT code", "energy_above_hull_meV_per_atom": 0, "magnetic_order": "none"}, "run_times": {"this_property": ["Our DFT code, r²SCAN single point with density of states (36 atoms, 75 k-points, 440-point k-mesh for the density of states): 2.2 min on 16 vCPUs (AMD EPYC)."]}}